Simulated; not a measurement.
{"formula": "Pb2AsAt", "space_group": "R-3m", "property": "Bader charges", "method": {"name": "r²SCAN+rVV10, with Bader's analysis of the density", "program": "our DFT code", "known_error": "In our tests on over 100 crystals, our DFT code's and VASP's mean charges of an element differed by 0.01 e in the median, and by about 0.3 e at most, in perchlorates, where our DFT code's match a calculation with all the electrons."}, "notes": ["A Bader charge is not an oxidation state: in a salt it's usually smaller, and in an alloy it also counts how the atoms share the space.", "Our own script averages the atoms' charges, and gives any maximum of the density on a bond between two like atoms of a non-metal or metalloid to those atoms.", "Electrons between the atoms, as in an electride, count as an atom's unless the density has a maximum there.", "The values leave out spin–orbit coupling.", "The remaining notes are on the crystal's structure and ground state.", "Nearly all the compounds of At from which the hull is built are copies of like elements' compounds, so a missing competing phase is likelier than usual.", "Spin–orbit coupling, left out unless a result names it, is strong in At. In our r²SCAN tests it raised four astatides' formation energies by 0.2 eV per At atom, lowered KAtF₄'s by as much, and narrowed the astatides' gaps by up to 0.9 eV."], "values": {"mean_charges_e": {"Pb": 0.72, "As": -0.95, "At": -0.48}, "mean_basin_volumes_Å3": {"Pb": 28.3, "As": 30.9, "At": 45.9}}, "structure": {"cell": {"a": 4.42, "c": 23.668}, "sites": [["Pb", "6c", 0, 0, 0.2686], ["As", "3a", 0, 0, 0], ["At", "3b", 0, 0, 0.5]], "relaxed_in": "r²SCAN+rVV10", "starting_structure": "a guess, made by putting other elements into another crystal's structure, with its cell estimated from like compounds, by learned potentials and a fit to DFT's volumes"}, "ground_state": {"method": "r²SCAN+rVV10", "program": "our DFT code", "energy_above_hull_meV_per_atom": 0, "magnetic_order": "none"}, "notes_on_the_results": {"notes": ["The remaining notes are on the crystal's structure and ground state.", "Spin–orbit coupling takes the ground state's density of states at the Fermi level from 0.05 to 0.07 per eV per atom."]}, "run_times": {"this_property": ["Our DFT code, r²SCAN+rVV10 single point with Bader charges (4 atoms, 1,728 k-points): 56 s on 4 vCPUs (Intel Xeon)."]}}